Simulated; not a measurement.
{"material": "P6₃/mmc CaIn₂P₂(10-10) on F-43m LiAlSi(110)", "family": "junctions of semiconductors and insulators", "design": {"substrate": "LiAlSi", "film": "CaIn2P2", "fit": 1}, "method": "One abrupt interface between two stoichiometric slabs in vacuum, at 0 K, with the film strained to the substrate. Indices are on the axes of each space group's standard setting. Each crystal was relaxed beforehand in r²SCAN+rVV10 in VASP. The learned potential PET-MAD ranked its faces and endings, and with D3 chose the arrangement, and but for magnetic metals and some other magnets set the film's thinning and inner displacements and each slab's far face, which DFT holds as they are. r²SCAN+rVV10 in our DFT code (PAW, 480 eV, dipole correction) relaxed up to 6 Å on each side of the interface, and the same atoms of each slab alone, for up to three pairs of endings. The values are those of the pair with the highest work of separation less the cost of its two cuts, which is the potential's less what the bare slabs gain in DFT. Band edges are those of the unstrained bulk crystals in HSE06, plus any spin–orbit shift from r²SCAN in VASP, lined up by the atoms' potentials in each slab's middle, and followed to the interface along any field there.", "check_against_measurements": {"summary": "The valence offsets were compared with published measurements on 103 pairs, whatever face was measured, and the conduction offsets on 40, many of them derived from measured gaps. They were 0.91 and 0.93 eV off (root mean square). Half of the valence offsets were within 0.38 eV, but 19 missed by over 1 eV, and the worst by 3.9 eV. Sorted afterwards, those with a face that is said to be made neutral by a partly filled plane, or with a warning of a field, did no better than predicting no change, and those with a gap of over 6 eV were about 1.2 eV off. The work and the dipole are unchecked. About a fifth of the library was added after this comparison: most of its magnets, ordered alloys and semimetals, every crystal of over 24 atoms, and those with Pr, Nd or a noble gas.", "properties": {"valence offset": {"bar": "missed, with a mean error in a change of 0.92 eV, against a bar of 0.35 and 1.76 for predicting no change", "least_change_taken_as_resolved": "0.95 eV"}, "conduction offset": {"bar": "missed, with a mean error in a change of 0.70 eV, against a bar of 0.35 and 1.42 for predicting no change", "least_change_taken_as_resolved": "0.95 eV"}}}, "known_limit": "Our DFT code often warns that a k-mesh, which is shifted off Γ, lacks the crystal's symmetry. For 107 bulk crystals with that warning, the HSE06 gaps were within 0.1 eV of VASP's. Its effect on the slabs is untested.", "warnings": ["Nothing tests how far the two crystals would react in time, or whether this interface could be grown. Other faces, endings or oxygen contents can give very different values."], "caution": "Some of these results are doubtful; see the notes after them.", "substrate": {"formula": "LiAlSi", "space_group": "F-43m", "lattice_lengths_A": [5.909, 5.909, 5.909], "face": "(110)", "cells_in_the_ending": 1, "outer_planes_before_relaxing": "LiAlSi, LiAlSi at 2.1 Å", "on_the_relaxed_bare_face": "each element's outermost atom lies at a depth of 0.0 Å for Li, 0.3 Å for Si and 0.8 Å for Al", "hse06_gap_eV": 0.46, "r2scan_rvv10_gap_without_spin_orbit_coupling_eV": 0.27, "spin_orbit_coupling_included": false, "bare_ionisation_energy_eV": 4.07, "bare_electron_affinity_eV": 3.6}, "film": {"formula": "CaIn2P2", "space_group": "P6_3/mmc", "lattice_lengths_A": [4.036, 4.036, 17.422], "face": "(10-10)", "cells_in_the_ending": 1, "outer_planes_before_relaxing": "In₂, P₂ at 1.2 Å, Ca₂ at 2.3 Å", "on_the_relaxed_bare_face": "each element's outermost atom lies at a depth of 0.0 Å for In, 0.5 Å for P and 1.8 Å for Ca", "note": "The lattice lengths are the unstrained crystal's, and the bare levels the strained film's.", "hse06_gap_eV": 1.14, "r2scan_rvv10_gap_without_spin_orbit_coupling_eV": 0.86, "spin_orbit_coupling_included": true, "bare_ionisation_energy_eV": 3.35, "bare_electron_affinity_eV": 2.21}, "fit": "1 cell of CaIn₂P₂(10-10) on 3 of LiAlSi(110), with [1-210] along [1-10], in 74.1 Å² and 169 atoms; the film is strained by +3.5% and +1.8% in the plane and −1.6% along its normal", "values": {"valence_offset_eV": -0.04, "conduction_offset_eV": 0.64, "work_of_separation_J_per_m2": 1.04, "shortest_distance_across_A": 2.43, "interface_dipole_eV": -0.75, "alignment": "between types I and II, as the two valence edges are nearly level"}, "standard_errors": {}, "definitions": {"valence_offset_eV": "The film's valence edge less the substrate's.", "conduction_offset_eV": "The film's conduction edge less the substrate's.", "work_of_separation_J_per_m2": "The energy to part the interface into two relaxed slabs, with the film still strained.", "shortest_distance_across_A": "The shortest distance between an atom of the substrate and one of the film.", "interface_dipole_eV": "How far joining raises the film's levels against the substrate's, from where a common vacuum level puts them."}, "search": ["the learned potential PET-MAD, with D3's dispersion, relaxed 32 placings, and has a work of separation of 1.08 J/m² for this one", "LiAlSi ends, before relaxing and in one cell of its face, in LiAlSi, LiAlSi at 2.1 Å", "CaIn₂P₂ ends, before relaxing and in one cell of its face, in In₂, P₂ at 1.2 Å, Ca₂ at 2.3 Å"], "other_endings": [], "bonding": "shortest distance across 2.43 Å (P–Al, the film's atom first); contacts within 1.17 times their covalent radii and 0.7 Å of both atoms' shortest: P–Al 2.7 per nm² at 2.43–2.63 Å, P–Li 4.1 per nm² at 2.50–2.63 Å, In–Si 1.4 per nm² at 2.59 Å, In–Li 2.7 per nm² at 2.92 Å, Ca–Si 2.7 per nm² at 3.06–3.09 Å", "structure": {"cell_A": [[4.178, 0.0, 0.0], [0.0, 17.726, 0.0], [0.0, 0.0, 60.48]], "symbols": "Li Al Si Li Al Si Li Al Si Li Al Si Li Al Si Li Al Si Li Al Si Li Al Si Li Al Si Li Al Si Li Al Si Li Al Si Li Al Si Li Al Si Li Al Si Li Al Si Li Al Si Li Al Si Li Al Si Li Al Si Li Al Si Li Al Si Li Al Si Li Al Si Li Al Si Li Al Si Li Al Si Li Al Si Li Al Si Li Al Si Li Al Si Li Al Si Li Al Si In In P P Ca Ca In In P P In In P P Ca Ca In In P P In In P P Ca Ca In In P P In In P P Ca Ca In In P P In In P P Ca Ca In In P P In In P P Ca Ca In In P P In In P P Ca Ca P P In In", "substrate_atoms": 99, "positions_from_the_learned_potential_A": [[0.0, 0.16, 6.85], [0.0, 3.34, 7.64], [2.09, 4.47, 7.11], [2.09, 2.92, 9.31], [2.09, 5.86, 9.21], [0.0, 1.43, 9.24], [0.0, 0.01, 11.34], [0.0, 2.97, 11.33], [2.09, 4.44, 11.36], [2.09, 2.95, 13.42], [2.09, 0.0, 13.42], [0.0, 1.48, 13.42], [4.18, 5.91, 15.51], [0.0, 2.95, 15.51], [2.09, 4.43, 15.51], [2.09, 2.95, 17.6], [2.09, 0.0, 17.6], [0.0, 1.48, 17.6], [0.0, 0.0, 19.69], [4.18, 2.95, 19.69], [2.09, 4.43, 19.69], [2.09, 2.95, 21.78], [2.09, 5.91, 21.78], [4.18, 1.48, 21.78], [4.18, 17.69, 23.85], [4.18, 2.95, 23.85], [2.09, 4.44, 23.8], [2.09, 2.85, 25.8], [2.09, 17.67, 25.95], [4.18, 1.43, 25.9], [4.17, 0.15, 28.2], [4.18, 3.03, 27.87], [2.09, 4.43, 27.71], [0.0, 6.07, 6.85], [0.0, 9.25, 7.64], [2.09, 10.38, 7.11], [2.09, 8.83, 9.31], [2.09, 11.77, 9.21], [0.0, 7.34, 9.24], [0.0, 5.91, 11.34], [0.0, 8.87, 11.33], [2.09, 10.35, 11.36], [2.09, 8.86, 13.42], [2.09, 5.91, 13.42], [0.0, 7.39, 13.42], [4.18, 11.82, 15.51], [0.0, 8.86, 15.51], [2.09, 10.34, 15.51], [2.09, 8.86, 17.6], [2.09, 5.91, 17.6], [0.0, 7.39, 17.6], [0.0, 5.91, 19.69], [4.18, 8.86, 19.69], [2.09, 10.34, 19.69], [2.09, 8.86, 21.78], [2.09, 11.82, 21.78], [4.18, 7.39, 21.78], [4.18, 5.92, 23.84], [4.18, 8.91, 23.85], [2.09, 10.37, 23.87], [2.09, 8.94, 26.03], [2.09, 5.99, 25.8], [4.18, 7.45, 25.88], [4.17, 5.95, 27.87], [4.18, 8.99, 28.01], [2.09, 10.37, 28.19], [0.0, 11.98, 6.85], [0.0, 15.16, 7.64], [2.09, 16.29, 7.11], [2.09, 14.74, 9.31], [2.09, 17.67, 9.21], [0.0, 13.25, 9.24], [0.0, 11.82, 11.34], [0.0, 14.78, 11.33], [2.09, 16.26, 11.36], [2.09, 14.77, 13.42], [2.09, 11.82, 13.42], [0.0, 13.29, 13.42], [4.18, 17.73, 15.51], [0.0, 14.77, 15.51], [2.09, 16.25, 15.51], [2.09, 14.77, 17.6], [2.09, 11.82, 17.6], [0.0, 13.29, 17.6], [0.0, 11.82, 19.69], [4.18, 14.77, 19.69], [2.09, 16.25, 19.69], [2.09, 14.77, 21.78], [2.09, 17.73, 21.78], [4.18, 13.29, 21.78], [4.18, 11.84, 23.9], [4.18, 14.74, 23.9], [2.09, 16.23, 23.84], [2.08, 14.7, 25.91], [2.09, 11.77, 26.1], [4.18, 13.21, 26.03], [4.18, 11.6, 29.6], [4.17, 15.08, 27.63], [2.09, 16.27, 28.08], [2.09, 12.33, 53.61], [2.09, 15.13, 53.63], [0.0, 16.46, 53.0], [0.0, 11.0, 53.0], [2.09, 9.13, 51.7], [2.09, 0.59, 51.7], [0.0, 12.31, 50.61], [0.0, 15.15, 50.62], [4.17, 2.22, 50.72], [0.0, 7.5, 50.72], [2.09, 6.28, 49.68], [2.08, 3.45, 49.67], [2.09, 16.31, 49.54], [2.09, 11.14, 49.54], [0.0, 9.2, 48.39], [4.18, 0.52, 48.39], [2.09, 12.32, 47.21], [2.09, 15.12, 47.21], [2.09, 2.25, 47.24], [2.1, 7.47, 47.25], [0.01, 6.26, 46.13], [4.17, 3.46, 46.13], [0.0, 16.33, 46.1], [0.0, 11.12, 46.09], [2.09, 9.29, 44.95], [2.09, 0.43, 44.95], [0.0, 12.32, 43.77], [0.0, 15.12, 43.77], [4.18, 2.25, 43.81], [0.01, 7.47, 43.81], [2.1, 6.26, 42.69], [2.08, 3.46, 42.69], [2.09, 16.33, 42.66], [2.09, 11.12, 42.65], [0.0, 9.29, 41.51], [0.0, 0.43, 41.51], [2.09, 12.32, 40.33], [2.09, 15.12, 40.34], [2.09, 2.25, 40.37], [2.1, 7.47, 40.37], [0.01, 6.26, 39.25], [4.17, 3.46, 39.25], [0.0, 16.33, 39.22], [0.0, 11.12, 39.21], [2.09, 9.29, 38.07], [2.09, 0.43, 38.07], [0.0, 12.32, 36.89], [0.0, 15.12, 36.9], [4.18, 2.25, 36.93], [0.01, 7.47, 36.93], [2.1, 6.26, 35.82], [2.08, 3.46, 35.81], [2.09, 16.33, 35.78], [2.09, 11.12, 35.78], [0.0, 9.47, 34.6], [4.18, 0.22, 34.57], [2.08, 12.27, 33.32], [2.09, 15.07, 33.39], [2.08, 2.11, 33.37], [2.1, 7.61, 33.56], [0.01, 6.42, 32.57], [4.17, 3.76, 33.44], [0.0, 16.21, 32.31], [4.17, 11.1, 32.16], [2.09, 9.39, 31.12], [2.09, 17.53, 30.95], [4.17, 1.87, 29.97], [4.17, 7.38, 30.01], [2.09, 5.8, 29.92], [2.08, 3.18, 30.88]], "relaxed_positions_A": [[0.0, 0.16, 6.85], [0.0, 3.34, 7.64], [2.09, 4.47, 7.11], [2.09, 2.92, 9.31], [2.09, 5.86, 9.21], [0.0, 1.43, 9.24], [0.0, 0.01, 11.34], [0.0, 2.97, 11.33], [2.09, 4.44, 11.36], [2.09, 2.95, 13.42], [2.09, 0.0, 13.42], [0.0, 1.48, 13.42], [4.18, 5.91, 15.51], [0.0, 2.95, 15.51], [2.09, 4.43, 15.51], [2.09, 2.95, 17.6], [2.09, 0.0, 17.6], [0.0, 1.48, 17.6], [0.0, 0.0, 19.69], [4.18, 2.95, 19.69], [2.09, 4.43, 19.69], [2.09, 2.95, 21.78], [2.09, 5.91, 21.78], [4.18, 1.48, 21.78], [4.18, 17.7, 23.84], [4.18, 2.96, 23.85], [2.09, 4.44, 23.82], [2.09, 2.85, 25.8], [2.09, 17.67, 25.97], [4.18, 1.42, 25.93], [4.18, 0.13, 28.21], [4.18, 3.01, 27.89], [2.09, 4.41, 27.73], [0.0, 6.07, 6.85], [0.0, 9.25, 7.64], [2.09, 10.38, 7.11], [2.09, 8.83, 9.31], [2.09, 11.77, 9.21], [0.0, 7.34, 9.24], [0.0, 5.91, 11.34], [0.0, 8.87, 11.33], [2.09, 10.35, 11.36], [2.09, 8.86, 13.42], [2.09, 5.91, 13.42], [0.0, 7.39, 13.42], [4.18, 11.82, 15.51], [0.0, 8.86, 15.51], [2.09, 10.34, 15.51], [2.09, 8.86, 17.6], [2.09, 5.91, 17.6], [0.0, 7.39, 17.6], [0.0, 5.91, 19.69], [4.18, 8.86, 19.69], [2.09, 10.34, 19.69], [2.09, 8.86, 21.78], [2.09, 11.82, 21.78], [4.18, 7.39, 21.78], [4.18, 5.93, 23.85], [4.18, 8.92, 23.86], [2.09, 10.37, 23.89], [2.09, 8.95, 26.05], [2.09, 6.0, 25.83], [4.18, 7.46, 25.93], [4.18, 5.93, 27.9], [4.18, 9.0, 28.03], [2.09, 10.38, 28.25], [0.0, 11.98, 6.85], [0.0, 15.16, 7.64], [2.09, 16.29, 7.11], [2.09, 14.74, 9.31], [2.09, 17.67, 9.21], [0.0, 13.25, 9.24], [0.0, 11.82, 11.34], [0.0, 14.78, 11.33], [2.09, 16.26, 11.36], [2.09, 14.77, 13.42], [2.09, 11.82, 13.42], [0.0, 13.29, 13.42], [4.18, 17.73, 15.51], [0.0, 14.77, 15.51], [2.09, 16.25, 15.51], [2.09, 14.77, 17.6], [2.09, 11.82, 17.6], [0.0, 13.29, 17.6], [0.0, 11.82, 19.69], [4.18, 14.77, 19.69], [2.09, 16.25, 19.69], [2.09, 14.77, 21.78], [2.09, 17.73, 21.78], [4.18, 13.29, 21.78], [4.18, 11.84, 23.91], [4.18, 14.74, 23.9], [2.09, 16.22, 23.86], [2.09, 14.7, 25.92], [2.09, 11.77, 26.11], [4.18, 13.21, 26.06], [4.18, 11.65, 29.64], [4.18, 15.05, 27.68], [2.09, 16.26, 28.12], [2.08, 12.35, 53.68], [2.09, 15.16, 53.69], [-0.0, 16.49, 53.07], [-0.0, 11.03, 53.06], [2.08, 9.16, 51.77], [2.08, 0.62, 51.76], [-0.0, 12.34, 50.67], [-0.0, 15.18, 50.68], [4.17, 2.25, 50.78], [-0.0, 7.53, 50.78], [2.09, 6.3, 49.74], [2.08, 3.48, 49.73], [2.08, 16.34, 49.6], [2.09, 11.17, 49.6], [-0.0, 9.23, 48.45], [4.17, 0.54, 48.45], [2.09, 12.35, 47.27], [2.09, 15.15, 47.27], [2.08, 2.28, 47.31], [2.09, 7.49, 47.31], [0.01, 6.29, 46.19], [4.17, 3.49, 46.19], [-0.0, 16.36, 46.16], [-0.0, 11.15, 46.15], [2.09, 9.32, 45.01], [2.09, 0.46, 45.01], [-0.0, 12.35, 43.83], [-0.0, 15.15, 43.84], [4.17, 2.28, 43.87], [0.0, 7.49, 43.87], [2.09, 6.29, 42.76], [2.08, 3.49, 42.75], [2.09, 16.36, 42.72], [2.09, 11.15, 42.71], [0.0, 9.32, 41.57], [-0.0, 0.46, 41.58], [2.09, 12.35, 40.39], [2.09, 15.15, 40.4], [2.08, 2.28, 40.43], [2.09, 7.49, 40.43], [0.01, 6.29, 39.32], [4.17, 3.49, 39.31], [-0.0, 16.36, 39.28], [-0.0, 11.15, 39.28], [2.09, 9.32, 38.14], [2.09, 0.46, 38.14], [-0.0, 12.35, 36.96], [-0.0, 15.15, 36.96], [4.17, 2.28, 36.99], [0.0, 7.49, 37.0], [2.09, 6.29, 35.88], [2.08, 3.49, 35.87], [2.09, 16.36, 35.84], [2.09, 11.15, 35.84], [-0.0, 9.52, 34.68], [4.17, 0.23, 34.63], [2.09, 12.26, 33.37], [2.09, 15.07, 33.47], [2.08, 2.16, 33.49], [2.09, 7.64, 33.63], [0.0, 6.52, 32.64], [4.17, 3.75, 33.24], [-0.0, 16.2, 32.37], [4.18, 11.09, 32.21], [2.09, 9.4, 31.15], [2.09, 17.47, 30.97], [4.18, 1.85, 30.02], [4.18, 7.35, 30.08], [2.09, 5.78, 29.94], [2.09, 3.16, 30.87]], "largest_force_eV_per_A": 0.05}, "notes_on_the_results": {"warnings": ["The slab of CaIn₂P₂ carries a field, by which its levels are put 0.21 eV lower at the interface than in its middle. The values are less sure for that.", "Alone, the slab of CaIn₂P₂ has states deep in its gap, as a face that isn't fully reconstructed does. Its bare levels, the dipole and the work may therefore be far from a real surface's, and so may the line-up where the crystals hardly bond.", "The joined cell has rearranged, moving an atom of Li in LiAlSi by 1.6 Å and an atom of In in CaIn₂P₂ by 1.9 Å, and another search could end elsewhere."]}, "run_times": ["structure search with the learned potential PET-MAD and D3 (169 atoms): 336 s on 16 vCPUs (AMD EPYC).", "r²SCAN+rVV10 potentials and edges of a bulk crystal in our DFT code, 2 runs (3 to 10 atoms): 9 to 14 s each on 16 vCPUs (Intel Xeon).", "HSE06 band edges of a bulk crystal in our DFT code, 2 runs (3 to 10 atoms): 5 to 13 s each on 16 vCPUs (AMD EPYC, Intel Xeon).", "r²SCAN+rVV10 relaxation of a slab in our DFT code, 3 runs (70 to 169 atoms): 109 to 732 s each on 16 vCPUs (Intel Xeon).", "r²SCAN+rVV10 single point of a slab in our DFT code, 3 runs (70 to 169 atoms): 33 to 245 s each on 16 vCPUs (AMD EPYC)."]}